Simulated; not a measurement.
{"formula": "FrLuO2", "space_group": "P6_3/mmc", "property": "band gap", "method": {"name": "HSE06, without phonons or spin–orbit coupling, but for the values that name the coupling", "program": "dft", "known_error": "In our tests on 150 semiconductors to which it gave 1 to 4 eV, HSE06 missed the measured gap by 0.3 eV on average, and was up to about 1 eV too narrow in ionic ones."}, "notes": ["The change that spin–orbit coupling makes to the gap is from HSE06 made self-consistent with it.", "In our tests on 16 gaps under 4 eV, HSE06 with the coupling was 0.2 eV narrower than measured on average, and it can be 1 eV narrower in an ionic crystal.", "The remaining notes are on the crystal's structure and ground state.", "Nearly all the compounds of Fr from which the hull is built are copies of like elements' compounds, so a missing competing phase is likelier than usual."], "structure": {"cell": {"a": 3.509, "c": 13.84}, "sites": [["Fr", "2c", "1/3", "2/3", 0.25], ["Lu", "2a", 0, 0, 0], ["O", "4f", "1/3", "2/3", 0.5786]], "relaxed_in": "r²SCAN", "starting_structure": "a guess, made by putting other elements into another crystal's structure, with its cell estimated from like compounds, by learned potentials and a fit to DFT's volumes"}, "values": {"band_gap_eV": 3.8, "gap_type": "indirect", "valence_top_at": "Γ", "conduction_bottom_at": "M", "least_direct_gap_eV": 4.23, "least_direct_gap_at": "M", "band_gap_with_spin_orbit_eV": 3.74, "least_direct_gap_with_spin_orbit_eV": 4.19}, "ground_state": {"method": "r²SCAN", "program": "dft", "energy_above_hull_meV_per_atom": 63, "band_gap_eV": 2.92, "band_gap_with_spin_orbit_eV": 2.86, "magnetic_order": "none"}, "notes_on_the_results": {"notes": ["The remaining notes are on the crystal's structure and ground state.", "An estimate puts this formula's other structure higher. It rests on a stored DFT result in the DFT code's r²SCAN."]}, "run_times": {"this_property": ["HSE06 single point with band energies, 2 runs (8 atoms): 13 s (50 k-points, bands at 1 k-point) and 24 s (98 k-points, bands at 3 k-points) on 16 vCPUs (Intel Xeon).", "HSE06+SOC single point with band energies (8 atoms, 50 k-points, bands at 1 k-point): 4.2 min on 32 vCPUs (AMD EPYC).", "Together these used 2.4 vCPU-hours."]}}